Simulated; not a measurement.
{"property": "nucleation of a metal on a surface: a small cluster, flat against heaped", "metal": "Au", "atoms": 2, "substrate": "monolayer MoSe₂", "series": ["Au clusters on monolayer MoSe₂, by the number of atoms", "Clusters of 2 atoms on monolayer MoSe₂, by the metal", "Clusters of 2 Au atoms, by the substrate"], "slab": "It's one free-standing layer. Its cell has 48 atoms.", "method": "Plane-wave PAW DFT, with a dipole correction, a 2×2 k-mesh and 0.03 eV of Gaussian smearing, from which the energies are extrapolated to none. r²SCAN+rVV10 (cutoff 450 eV) chose the structures. PBEsol (420 eV) and rev-vdW-DF2 (420 eV) relaxed those again wherever they give a value, with no wider search. Each of these has its own lattice constant. HSE06+D3(BJ) (420 eV) gives single points on r²SCAN+rVV10's structures. In the DFT code each final energy had a search for lower electronic states with collinear spins, which doesn't try every magnetic order. There is no spin–orbit, zero-point or thermal term, and no vibrations were calculated. The free atom is in each method's lowest state, which needn't be the real atom's.", "search": "The learned potentials PET-MAD-S v1.6.0 and PET-OMat-S v1.0.0 (with D3) and a third one relaxed 382 random, grown and altered starts, and any that split or came within 4.3 Å of its periodic image was dropped. r²SCAN+rVV10 at 450 eV on a 1×1 k-mesh shifted off Γ began to relax 5 of their low structures, and went on with 5, of which 4 had the full settings. A potential also chose some of the relaxations' steps, but every structure here ends on DFT's own forces (at most 0.06 eV/Å, or 0.08 in the other relaxed methods).", "definitions": "A cluster is heaped if an atom sits on top of others, or stands over 1.2 Å above one and clearly further from the slab, so an upright one counts. Any other is called flat, and can be tilted, puckered or even three-dimensional. Either may be a saddle. One under which a bond of the slab has parted counts apart, as reacted. Reactions, alloying and defects weren't searched for. But for their difference, the energies are of the lower of flat and heaped, and a positive binding is a gain.", "known_errors": "This method missed our own marks against measurements. In r²SCAN+rVV10, dimers' binding on metals had a median error of 47% (0.09 eV; always guessing the measured median gives 34%), too strong in 6 of 14, with the right sign in 10 of 11 changes over 0.1 eV. Lone atoms' binding, nearly all on metals, had a median error of 26% (0.53 eV; always guessing the measured median gives 15%), too strong in 21 of 26, with the right sign in 48 of 62 changes over 0.1 eV. Whether the flat cluster of six is the lower gave the observed wetting in 50 of 59 pairs, and wrongly said 'wets' in 9 and 'does not wet' in 0, while guessing that metals alone are wetted gets 50. No nitride, silica or passivated face was among these. A search of twice the effort from another seed, on 25 random pairs of this sort, ended over 0.1 eV lower for 8 of 129 structures and as much higher for 1 (by at most 1.2 eV, or 11% of that one's binding against free atoms). It found 6 forms that the first hadn't, and missed 3. With a denser mesh (and a metal one layer thicker) or a wider sheet, the binding per atom of 12 clusters of four against free atoms moved by at most 0.09 eV (2%). Heaped less flat moved by at most 0.11 eV (10% of its mean size), but for one case whose new search missed the lowest heap, by 2.0 eV.", "energies_eV": {"heaped less flat, for the whole cluster (positive if flat is lower)": {"r²SCAN+rVV10": -0.28, "PBEsol": -0.23, "rev-vdW-DF2": -0.3, "HSE06+D3(BJ)": -0.16}, "binding per atom, against lone adatoms": {"r²SCAN+rVV10": 0.92, "PBEsol": 0.87, "rev-vdW-DF2": 0.87, "HSE06+D3(BJ)": 0.82}, "binding of the last atom, against a lone adatom": {"r²SCAN+rVV10": 1.84, "PBEsol": 1.74, "rev-vdW-DF2": 1.74, "HSE06+D3(BJ)": 1.63}, "energy per atom over the bulk metal": {"r²SCAN+rVV10": 1.86, "PBEsol": 1.76, "rev-vdW-DF2": 1.56}, "binding per atom, against free atoms": {"r²SCAN+rVV10": 1.96, "PBEsol": 1.98, "rev-vdW-DF2": 1.81, "HSE06+D3(BJ)": 1.84}}, "agreement_on_the_sign": {"heaped less flat, for the whole cluster (positive if flat is lower)": "all 4 methods agree", "binding per atom, against lone adatoms": "all 4 methods agree"}, "structures_in_r²SCAN+rVV10": {"surface_cell_ang": [[13.22, 0.0], [6.61, 11.44]], "flat": {"shape": "a line", "raised_atoms": 0, "distances_between_neighbours_ang": [2.54], "each_atom's_nearest_in_the_slab_ang": ["Se 2.91, Se 3.12, Se 3.13", "Se 2.58"], "heights_over_the_clean_slab's_highest_atom_but_H_ang": [2.36, 2.2], "largest_move_of_a_slab_atom_but_H_ang": 0.05, "bader_charge_e": -0.08, "atoms'_Hirshfeld_moments_muB": [0.0, 0.0], "moment_of_the_cell_muB": 0.0, "highest_filled_and_lowest_empty_level_on_the_mesh_from_the_vacuum_eV": [-5.64, -4.32], "binding_within_the_cluster_lifted_off_and_frozen_eV": 2.44, "binding_of_that_frozen_cluster_to_the_slab_eV": 1.2, "distance_to_its_periodic_image_ang": 11.1, "atoms_from_its_middle_ang": ["Au 1.10 -0.63 0.08", "Au -1.10 0.63 -0.08"], "nearest_slab_atoms_ang": ["Se -2.31 1.33 -2.24", "Se 2.61 -1.51 -2.25", "Se 1.01 1.37 -2.31", "Se -0.69 -1.56 -2.31"]}, "heaped": {"shape": "a line", "raised_atoms": 1, "distances_between_neighbours_ang": [2.48], "each_atom's_nearest_in_the_slab_ang": ["Se 4.87", "Se 2.39"], "heights_over_the_clean_slab's_highest_atom_but_H_ang": [4.8, 2.32], "largest_move_of_a_slab_atom_but_H_ang": 0.06, "bader_charge_e": -0.19, "atoms'_Hirshfeld_moments_muB": [0.0, 0.0], "moment_of_the_cell_muB": 0.0, "highest_filled_and_lowest_empty_level_on_the_mesh_from_the_vacuum_eV": [-6.02, -4.35], "binding_within_the_cluster_lifted_off_and_frozen_eV": 2.47, "binding_of_that_frozen_cluster_to_the_slab_eV": 1.45, "distance_to_its_periodic_image_ang": 13.2, "atoms_from_its_middle_ang": ["Au 0.01 0.00 1.24", "Au -0.01 0.00 -1.24"], "nearest_slab_atoms_ang": ["Se -0.01 0.00 -3.63"]}}, "states_in_HSE06+D3(BJ)": {"flat": {"moment_of_the_cell_muB": 0.0, "highest_filled_and_lowest_empty_level_on_the_mesh_from_the_vacuum_eV": [-5.7, -4.02]}, "heaped": {"moment_of_the_cell_muB": 0.0, "highest_filled_and_lowest_empty_level_on_the_mesh_from_the_vacuum_eV": [-6.26, -4.14]}, "clean slab": {"band_edges_from_the_vacuum_on_a_3x3_mesh_through_Gamma_eV": [-5.72, -3.81]}, "D3's_part_of_heaped_less_flat_which_can_jump_with_coordination_eV": 0.38}, "lone_adatom": {"binding_against_the_free_atom_eV": {"r²SCAN+rVV10": 1.04, "PBEsol": 1.11, "rev-vdW-DF2": 0.94, "HSE06+D3(BJ)": 1.02}, "in_r²SCAN+rVV10": {"each_atom's_nearest_in_the_slab_ang": ["Se 2.78, Se 2.79, Se 2.82"], "heights_over_the_clean_slab's_highest_atom_but_H_ang": [2.06], "largest_move_of_a_slab_atom_but_H_ang": 0.02, "bader_charge_e": -0.06, "atoms'_Hirshfeld_moments_muB": [0.5], "moment_of_the_cell_muB": 1.0, "highest_filled_and_lowest_empty_level_on_the_mesh_from_the_vacuum_eV": [-5.12, -4.64]}}, "free_atom's_unpaired_electrons": {"r²SCAN+rVV10": 1.0, "PBEsol": 1.0, "rev-vdW-DF2": 1.0, "HSE06+D3(BJ)": 1.0}, "bulk_metal_cohesive_energy_eV": {"r²SCAN+rVV10": 3.82, "PBEsol": 3.73, "rev-vdW-DF2": 3.37}, "clean_slab_in_r²SCAN+rVV10": {"band_edges_from_the_vacuum_on_a_3x3_mesh_through_Gamma_eV": [-5.58, -4.01]}, "run_times": ["relaxations with a learned potential, and not DFT, 6 runs (49 to 50 atoms): 1 to 9 s each on one shared H100.", "search for a cluster's structures on the learned potential PET-MAD-S v1.6.0, 2 runs (49 to 50 atoms): 77 to 132 s each on 8 vCPUs (AMD EPYC, Intel Xeon).", "search for a cluster's structures on the learned potential PET-OMat-S v1.0.0, 2 runs (49 to 50 atoms): 52 to 133 s each on 8 vCPUs (AMD EPYC, Intel Xeon).", "r²SCAN+rVV10 points of a first look at a cluster, in the DFT code, 6 runs (49 to 50 atoms): 53 to 167 s each on 8 vCPUs (AMD EPYC, AMD EPYC 9755, Intel Xeon).", "r²SCAN+rVV10 points of a first look at a cluster (first steps chosen on PET-MAD-S v1.6.0, corrected to them), in the DFT code, 3 runs (49 to 50 atoms): 103 to 340 s each on 8 vCPUs (AMD EPYC 9755, Intel Xeon).", "r²SCAN+rVV10 points of a first look at a cluster (first steps chosen on PET-OMat-S v1.0.0, corrected to them), in the DFT code, 3 runs (49 to 50 atoms): 128 to 248 s each on 8 vCPUs (AMD EPYC 9755, Intel Xeon).", "r²SCAN+rVV10 points that relax a cluster (first steps chosen on PET-MAD-S v1.6.0, corrected to them), in the DFT code, 2 runs (49 to 50 atoms): 48 to 61 s each on 8 vCPUs (AMD EPYC, Intel Xeon).", "r²SCAN+rVV10 points that relax a cluster (first steps chosen on PET-OMat-S v1.0.0, corrected to them), in the DFT code (50 atoms): 123 s on 8 vCPUs (AMD EPYC).", "r²SCAN+rVV10 points that relax a cluster, with the search for lower states (first steps chosen on PET-MAD-S v1.6.0, corrected to them), in the DFT code, 2 runs (49 to 50 atoms): 238 to 357 s each on 16 vCPUs (AMD EPYC, Intel Xeon).", "r²SCAN+rVV10 points that relax a cluster, with the search for lower states, in the DFT code, 2 runs (50 atoms): 283 to 303 s each on 16 vCPUs (AMD EPYC).", "r²SCAN+rVV10 points that relax a cluster, with the search for lower states (first steps chosen on PET-OMat-S v1.0.0, corrected to them), in the DFT code, 2 runs (49 to 50 atoms): 224 to 435 s each on 16 vCPUs (AMD EPYC, Intel Xeon).", "PBEsol points that relax a cluster, with the search for lower states, in the DFT code, 2 runs (50 atoms): 75 to 97 s each on 16 vCPUs (AMD EPYC).", "rev-vdW-DF2 points that relax a cluster, with the search for lower states, in the DFT code, 2 runs (50 atoms): 194 to 430 s each on 16 vCPUs (Intel Xeon).", "HSE06+D3(BJ) single point of a cluster on its slab, with the search for lower states, in the DFT code, 3 runs (49 to 50 atoms): 50 to 64 s each on one H100.", "r²SCAN+rVV10 single points of a cluster lifted off its slab, with the search for lower states, in the DFT code, 2 runs (2 atoms): 86 to 121 s each on 8 vCPUs (Intel Xeon).", "r²SCAN+rVV10 scan of a sheet's lattice constant in the DFT code (3 atoms): 17 s on 8 vCPUs (AMD EPYC).", "r²SCAN+rVV10 relaxation of a clean slab (48 atoms): 261 s on 16 vCPUs (AMD EPYC).", "test of whether clusters break a slab's bonds, on the learned potential PET-MAD-S v1.6.0 (52 atoms): 64 s on 4 vCPUs (Intel Xeon).", "test of whether clusters break a slab's bonds, on the learned potential PET-OMat-S v1.0.0 (52 atoms): 40 s on 4 vCPUs (AMD EPYC).", "drawing of a cluster's random starts, 14 runs (49 to 54 atoms): 3 to 6 s each on 4 vCPUs (AMD EPYC, Intel Xeon).", "r²SCAN+rVV10 points that relax a cluster, in the DFT code (49 atoms): 430 s on 8 vCPUs (Intel Xeon).", "PBEsol scan of a sheet's lattice constant in the DFT code (3 atoms): 14 s on 8 vCPUs (AMD EPYC).", "PBEsol relaxation of a clean slab, 2 runs (48 atoms): 10 to 59 s each on 16 vCPUs (AMD EPYC).", "PBEsol points that relax a cluster, with the search for lower states (first steps chosen on PET-MAD-S v1.6.0, corrected to them), in the DFT code (49 atoms): 361 s on 16 vCPUs (Intel Xeon).", "rev-vdW-DF2 scan of a sheet's lattice constant in the DFT code (3 atoms): 22 s on 8 vCPUs (AMD EPYC).", "rev-vdW-DF2 relaxation of a clean slab, 2 runs (48 atoms): 15 to 73 s each on 16 vCPUs (AMD EPYC).", "rev-vdW-DF2 points that relax a cluster, with the search for lower states (first steps chosen on PET-MAD-S v1.6.0, corrected to them), in the DFT code (49 atoms): 254 s on 16 vCPUs (Intel Xeon).", "r²SCAN+rVV10 single point of a clean slab, with the search for lower states, in the DFT code (48 atoms): 196 s on 16 vCPUs (AMD EPYC).", "r²SCAN+rVV10 states of a free atom in the DFT code (1 atoms): 21 s on 8 vCPUs (AMD EPYC).", "r²SCAN+rVV10 relaxation of a bulk metal in the DFT code (1 atoms): 8 s on 8 vCPUs (AMD EPYC).", "r²SCAN+rVV10 single point of a clean slab, for its band edges, in the DFT code (48 atoms): 8 s on one H100.", "PBEsol single point of a clean slab, with the search for lower states, in the DFT code (48 atoms): 48 s on 16 vCPUs (AMD EPYC).", "PBEsol states of a free atom in the DFT code (1 atoms): 10 s on 8 vCPUs (AMD EPYC).", "PBEsol relaxation of a bulk metal in the DFT code (1 atoms): 7 s on 8 vCPUs (AMD EPYC).", "rev-vdW-DF2 single point of a clean slab, with the search for lower states, in the DFT code (48 atoms): 58 s on 16 vCPUs (AMD EPYC).", "rev-vdW-DF2 states of a free atom in the DFT code (1 atoms): 17 s on 8 vCPUs (AMD EPYC).", "rev-vdW-DF2 relaxation of a bulk metal in the DFT code (1 atoms): 7 s on 8 vCPUs (AMD EPYC).", "HSE06+D3(BJ) single point of a clean slab, with the search for lower states, in the DFT code (48 atoms): 37 s on one H200.", "HSE06+D3(BJ) states of a free atom in the DFT code (1 atoms): 19 s on 8 vCPUs (AMD EPYC).", "HSE06+D3(BJ) single point of a clean slab, for its band edges, in the DFT code (48 atoms): 8 s on one H200."]}